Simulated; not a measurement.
{"material": "amorphous Ge₂₁Sb₁₈Se₆₁", "family": "chalcogenide glasses", "design": {"Ge": 21, "As": 0, "Sb": 18, "Si": 0, "Ga": 0, "chalcogens": {"Se": 100}}, "nominal_atomic_percent": {"Ge": 21, "Sb": 18, "Se": 61.0}, "method": "One small cell of this glass, which a learned potential quenched from the melt. r²SCAN-D3 in the DFT code relaxed the atoms without spin, in a cell whose volume the potential had set, and HSE06 was run on the result. A gap lies between a cell's highest filled and lowest empty levels at Γ. The gap without tail states leaves about four orbitals per hundred atoms out of each band. The formation energy is from the elements' crystals, with no correction. The quench is many orders of magnitude faster than any real melt's, and the glass has no hydrogen or pores, so a deposited film may be denser or lighter. This composition may crystallise or unmix when it is really melted. In tests r²SCAN-D3 lowered the potential's resting cells by 20 to 75 meV/atom, so the potential's structures are approximate.", "check_against_measurements": "None of these values has been checked against measurements.", "atoms_in_the_cell": {"Ge": 16, "Sb": 14, "Se": 47}, "shows_crystalline_order": false, "formation_energy_ev_per_atom": -0.185, "r2scan_gap_ev": 0.504, "r2scan_gap_without_tail_states_ev": 1.617, "hse06_gap_ev": 0.723, "hse06_gap_without_tail_states_ev": 2.055, "relaxation": {"converged": true, "steps": 29, "energy_change_ev": -2.59, "largest_force_left_ev_per_angstrom": 0.031}, "structure_from_the_learned_potential": {"cubic_cell_side_angstrom": 13.322, "positions_angstrom": {"Ge": [[0.915, 8.649, 10.529], [4.54, 7.297, 9.933], [3.322, 3.234, 3.497], [10.497, 3.866, 2.43], [5.988, 12.552, 2.74], [9.739, 7.677, 7.286], [6.975, 2.842, 2.85], [6.945, 12.826, 12.21], [4.937, 3.808, 9.383], [0.211, 7.332, 8.532], [7.898, 2.675, 10.836], [0.427, 12.903, 0.479], [7.764, 6.224, 10.121], [6.276, 0.653, 8.439], [0.387, 3.251, 0.922], [12.456, 11.172, 10.736]], "Sb": [[9.087, 10.687, 1.133], [11.517, 0.084, 7.766], [13.227, 6.494, 5.071], [11.797, 4.392, 6.548], [8.665, 1.063, 5.319], [12.912, 10.007, 2.041], [0.654, 3.046, 9.235], [2.881, 9.425, 6.921], [9.442, 7.478, 2.993], [5.321, 6.525, 3.597], [0.716, 1.315, 5.178], [3.422, 9.72, 2.969], [7.426, 10.484, 8.272], [2.907, 5.348, 12.528]], "Se": [[8.64, 1.152, 12.483], [8.21, 0.693, 2.672], [3.935, 4.923, 5.083], [5.159, 12.881, 0.429], [2.814, 8.004, 11.902], [5.463, 12.802, 10.331], [0.682, 12.869, 7.091], [3.431, 7.28, 2.011], [8.304, 4.483, 1.724], [6.53, 12.414, 6.638], [6.349, 5.46, 8.289], [12.074, 8.374, 6.811], [10.799, 11.245, 9.04], [1.292, 10.888, 9.762], [8.164, 9.067, 6.198], [11.46, 2.483, 0.748], [12.271, 9.055, 11.831], [5.675, 3.148, 11.519], [4.839, 9.547, 8.793], [12.594, 12.575, 2.529], [9.451, 8.183, 0.527], [2.713, 4.694, 9.889], [4.881, 3.137, 1.691], [0.36, 5.076, 12.711], [8.343, 1.807, 8.644], [4.482, 2.086, 7.828], [12.112, 13.107, 12.057], [9.227, 4.606, 11.063], [10.544, 12.423, 5.598], [12.402, 5.271, 9.154], [10.731, 9.603, 3.764], [1.887, 1.475, 0.381], [1.362, 3.389, 6.743], [1.097, 9.642, 4.157], [1.076, 4.12, 3.066], [11.637, 5.998, 2.673], [6.953, 10.255, 2.527], [4.766, 8.799, 5.09], [10.797, 2.618, 4.45], [8.072, 10.78, 12.02], [3.204, 1.047, 4.413], [9.376, 5.48, 6.531], [2.099, 6.893, 7.095], [6.883, 3.198, 5.144], [1.714, 10.929, 0.363], [6.292, 7.22, 11.659], [9.337, 7.985, 9.616]]}}, "structure_relaxed_by_dft": {"cubic_cell_side_angstrom": 13.322, "positions_angstrom": {"Ge": [[0.324, 7.917, 10.714], [4.279, 7.283, 9.691], [3.52, 3.183, 3.884], [10.62, 4.101, 2.454], [6.078, 12.525, 2.773], [9.607, 7.943, 7.152], [7.088, 2.935, 3.006], [6.98, 12.823, 12.093], [4.985, 3.801, 9.433], [12.622, 5.953, 9.189], [8.079, 2.684, 10.875], [0.696, 12.821, 0.093], [7.609, 6.233, 10.059], [6.296, 0.747, 8.359], [0.625, 3.268, 1.042], [12.534, 10.917, 10.532]], "Sb": [[8.968, 10.478, 0.749], [11.776, 0.003, 7.768], [13.121, 6.694, 5.725], [11.303, 4.602, 6.728], [8.929, 1.176, 5.387], [12.941, 9.956, 1.931], [1.412, 2.433, 9.252], [3.004, 9.761, 6.592], [9.47, 7.593, 2.938], [5.021, 6.625, 3.634], [0.92, 0.922, 5.249], [3.369, 10.392, 2.643], [7.221, 10.589, 8.209], [3.192, 6.036, 13.304]], "Se": [[8.893, 0.995, 12.295], [8.319, 0.771, 2.81], [3.766, 5.17, 5.289], [5.464, 13.283, 0.492], [2.663, 8.053, 11.757], [5.476, 12.896, 10.231], [0.955, 12.599, 7.293], [2.989, 7.571, 2.216], [8.397, 4.455, 1.686], [6.479, 12.552, 6.539], [6.358, 5.367, 8.23], [11.851, 8.638, 6.893], [10.773, 11.241, 8.961], [1.037, 9.868, 9.453], [8.072, 9.393, 6.078], [11.653, 2.666, 0.849], [11.978, 9.198, 12.039], [5.845, 3.071, 11.495], [4.705, 9.684, 8.627], [12.276, 12.465, 1.647], [9.048, 7.93, 0.406], [2.858, 4.483, 10.147], [4.954, 3.181, 1.942], [0.709, 5.387, 13.252], [8.373, 1.856, 8.623], [4.528, 2.205, 7.751], [12.965, 13.12, 11.275], [9.264, 4.737, 10.951], [10.95, 12.659, 5.433], [12.745, 3.701, 10.246], [10.742, 9.809, 3.438], [1.978, 1.562, 0.123], [0.934, 3.128, 6.723], [1.187, 10.578, 3.976], [1.228, 3.775, 3.291], [11.665, 6.203, 2.562], [7.05, 10.301, 2.479], [4.747, 9.139, 4.856], [10.998, 2.951, 4.558], [7.596, 10.589, 11.846], [3.504, 0.94, 4.731], [9.099, 5.89, 6.159], [1.295, 6.24, 7.804], [6.945, 3.284, 5.233], [2.105, 10.967, 0.093], [6.008, 7.173, 11.504], [9.045, 8.068, 9.5]]}}, "run_times": ["a learned potential's quench at 0.5 K/ps in LAMMPS, 4 melts to a run, 4 runs (400 atoms): 5,082 to 5,350 s each on 4 vCPUs (AMD EPYC).", "a learned potential's quench of 6 small cells in LAMMPS (80 atoms): 218 s on 4 vCPUs (AMD EPYC).", "r²SCAN-D3 relaxation, 6 runs (77 to 80 atoms): 110 to 414 s each on 16 vCPUs (AMD EPYC, Intel Xeon).", "r²SCAN-D3 single point, 6 runs (77 to 80 atoms): 9 to 35 s each on 16 vCPUs (AMD EPYC, Intel Xeon).", "HSE06 single point, 6 runs (77 to 80 atoms): 26 to 93 s each on 16 vCPUs (AMD EPYC, Intel Xeon)."]}